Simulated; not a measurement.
{"property": "nucleation of a metal on a surface: a small cluster, flat against heaped", "metal": "W", "atoms": 4, "substrate": "bare monoclinic ZrO₂(-111)", "series": ["W clusters on bare monoclinic ZrO₂(-111), by the number of atoms", "Clusters of 4 atoms on bare monoclinic ZrO₂(-111), by the metal", "Clusters of 4 W atoms, by the substrate"], "slab": "The slab was cut from the bulk crystal, with 3 trilayers, of which the lowest is held. Its back is bare and relaxed. Its cell has 108 atoms.", "method": "Plane-wave PAW DFT, with a dipole correction, a 2×2 k-mesh and 0.03 eV of Gaussian smearing, from which the energies are extrapolated to none. r²SCAN+rVV10 (cutoff 570 eV) chose the structures. PBEsol (510 eV) and rev-vdW-DF2 (510 eV) relaxed those again wherever they give a value, with no wider search. All are on r²SCAN+rVV10's lattice. HSE06+D3(BJ) (510 eV) gives single points on r²SCAN+rVV10's structures. In the DFT code each final energy had a search for lower electronic states with collinear spins, which doesn't try every magnetic order. There is no spin–orbit, zero-point or thermal term, and no vibrations were calculated. The free atom is in each method's lowest state, which needn't be the real atom's.", "search": "The learned potentials PET-MAD-S v1.6.0 and PET-OMat-S v1.0.0 (with D3) and a third one relaxed 490 random, grown and altered starts, and any that split or came within 4.3 Å of its periodic image was dropped. r²SCAN+rVV10 at 450 eV on a 1×1 k-mesh shifted off Γ began to relax 21 of their low structures, and went on with 8, of which 2 had the full settings. A potential also chose some of the relaxations' steps, but every structure here ends on DFT's own forces (at most 0.06 eV/Å, or 0.08 in the other relaxed methods).", "definitions": "A cluster is heaped if an atom sits on top of others, or stands over 1.2 Å above one and clearly further from the slab, so an upright one counts. Any other is called flat, and can be tilted, puckered or even three-dimensional. Either may be a saddle. One under which a bond of the slab has parted counts apart, as reacted. Reactions, alloying and defects weren't searched for. But for their difference, the energies are of the lower of flat and heaped, and a positive binding is a gain.", "known_errors": "This method missed our own marks against measurements. In r²SCAN+rVV10, dimers' binding on metals had a median error of 47% (0.09 eV; always guessing the measured median gives 34%), too strong in 6 of 14, with the right sign in 10 of 11 changes over 0.1 eV. Lone atoms' binding, nearly all on metals, had a median error of 26% (0.53 eV; always guessing the measured median gives 15%), too strong in 21 of 26, with the right sign in 48 of 62 changes over 0.1 eV. Whether the flat cluster of six is the lower gave the observed wetting in 50 of 59 pairs, and wrongly said 'wets' in 9 and 'does not wet' in 0, while guessing that metals alone are wetted gets 50. No nitride, silica or passivated face was among these. A search of twice the effort from another seed, on 25 random pairs of this sort, ended over 0.1 eV lower for 8 of 129 structures and as much higher for 1 (by at most 1.2 eV, or 11% of that one's binding against free atoms). It found 6 forms that the first hadn't, and missed 3. With a denser mesh (and a metal one layer thicker) or a wider sheet, the binding per atom of 12 clusters of four against free atoms moved by at most 0.09 eV (2%). Heaped less flat moved by at most 0.11 eV (10% of its mean size), but for one case whose new search missed the lowest heap, by 2.0 eV.", "doubts": ["Some of these results are doubtful; see the notes after them."], "energies_eV": {"heaped less flat, for the whole cluster (positive if flat is lower)": {"r²SCAN+rVV10": 0.18, "PBEsol": 0.03, "rev-vdW-DF2": 0.07, "HSE06+D3(BJ)": 0.32}, "binding per atom, against lone adatoms": {"r²SCAN+rVV10": 2.69, "PBEsol": 2.57, "rev-vdW-DF2": 2.62, "HSE06+D3(BJ)": 2.61}, "binding of the last atom, against a lone adatom": {"r²SCAN+rVV10": 4.14, "PBEsol": 3.79, "rev-vdW-DF2": 3.94}, "energy per atom over the bulk metal": {"r²SCAN+rVV10": 3.22, "PBEsol": 3.18, "rev-vdW-DF2": 3.02}, "binding per atom, against free atoms": {"r²SCAN+rVV10": 5.14, "PBEsol": 5.96, "rev-vdW-DF2": 5.71, "HSE06+D3(BJ)": 5.05}, "binding against two clusters, of 2 and 2 atoms": {"r²SCAN+rVV10": 4.82, "PBEsol": 4.43, "rev-vdW-DF2": 4.27, "HSE06+D3(BJ)": 4.79}}, "agreement_on_the_sign": {"heaped less flat, for the whole cluster (positive if flat is lower)": "too close to tell, as a value is within 0.05 eV of zero", "binding per atom, against lone adatoms": "all 4 methods agree"}, "structures_in_r²SCAN+rVV10": {"surface_cell_ang": [[11.97, 0.0], [-4.98, 11.11]], "flat": {"shape": "planar", "raised_atoms": 0, "distances_between_neighbours_ang": [2.33, 2.42, 2.44, 2.44, 2.84], "each_atom's_nearest_in_the_slab_ang": ["O 2.16", "O 2.01", "O 2.14", "O 2.10"], "heights_over_the_clean_slab's_highest_atom_but_H_ang": [1.38, 1.27, 0.89, 1.18], "largest_move_of_a_slab_atom_but_H_ang": 0.8, "bader_charge_e": 0.77, "atoms'_Hirshfeld_moments_muB": [-0.6, 0.7, 0.8, 0.9], "moment_of_the_cell_muB": 2.0, "highest_filled_and_lowest_empty_level_on_the_mesh_from_the_vacuum_eV": [-4.4, -3.5], "binding_within_the_cluster_lifted_off_and_frozen_eV": 12.67, "binding_of_that_frozen_cluster_to_the_slab_eV": 7.87, "distance_to_its_periodic_image_ang": 8.1, "atoms_from_its_middle_ang": ["W -1.91 0.00 0.20", "W -0.05 -1.39 0.09", "W 0.01 1.42 -0.29", "W 1.95 -0.03 0.00"], "nearest_slab_atoms_ang": ["O -0.37 -2.95 -1.13", "O 3.18 -0.56 -1.61", "O -0.13 1.76 -2.40", "O -3.27 -0.34 -1.44", "O 0.05 3.96 -1.11", "Zr 0.96 -0.13 -2.56", "Zr -2.16 1.24 -2.41", "Zr -2.13 -2.21 -2.10", "O -1.04 -0.70 -2.86", "Zr 1.27 3.38 -2.65", "Zr 4.16 1.46 -2.04"]}, "heaped": {"shape": "three-dimensional", "raised_atoms": 1, "distances_between_neighbours_ang": [2.31, 2.34, 2.37, 2.46, 2.94, 3.38], "each_atom's_nearest_in_the_slab_ang": ["O 2.15, O 2.21", "O 2.12", "O 2.11, O 2.19", "Zr 2.97"], "heights_over_the_clean_slab's_highest_atom_but_H_ang": [0.81, 1.2, 0.9, 2.0], "largest_move_of_a_slab_atom_but_H_ang": 0.3, "bader_charge_e": 0.8, "atoms'_Hirshfeld_moments_muB": [0.7, 0.0, 0.6, 0.3], "moment_of_the_cell_muB": 2.0, "highest_filled_and_lowest_empty_level_on_the_mesh_from_the_vacuum_eV": [-3.9, -3.17], "binding_within_the_cluster_lifted_off_and_frozen_eV": 12.58, "binding_of_that_frozen_cluster_to_the_slab_eV": 7.79, "distance_to_its_periodic_image_ang": 8.9, "atoms_from_its_middle_ang": ["W 0.18 1.46 -0.42", "W 1.70 -0.43 -0.03", "W -0.40 -1.42 -0.33", "W -1.48 0.38 0.77"], "nearest_slab_atoms_ang": ["O -0.98 -1.14 -2.34", "O 3.00 -0.98 -1.61", "O -0.24 1.32 -2.53", "O -0.68 -3.43 -1.14", "O 0.00 3.53 -1.16", "Zr 1.03 -0.48 -2.67", "Zr 1.17 2.94 -2.79", "Zr -2.25 0.66 -2.09", "Zr -2.40 -2.81 -2.19"]}}, "states_in_HSE06+D3(BJ)": {"flat": {"moment_of_the_cell_muB": 2.0, "highest_filled_and_lowest_empty_level_on_the_mesh_from_the_vacuum_eV": [-4.6, -3.19]}, "heaped": {"moment_of_the_cell_muB": 2.0, "highest_filled_and_lowest_empty_level_on_the_mesh_from_the_vacuum_eV": [-3.99, -2.87]}, "clean slab": {"band_edges_from_the_vacuum_on_a_2x2_mesh_through_Gamma_eV": [-7.54, -2.34]}, "D3's_part_of_heaped_less_flat_which_can_jump_with_coordination_eV": 0.18}, "lone_adatom": {"binding_against_the_free_atom_eV": {"r²SCAN+rVV10": 2.45, "PBEsol": 3.39, "rev-vdW-DF2": 3.09, "HSE06+D3(BJ)": 2.44}, "in_r²SCAN+rVV10": {"each_atom's_nearest_in_the_slab_ang": ["O 1.97, O 2.06"], "heights_over_the_clean_slab's_highest_atom_but_H_ang": [0.33], "largest_move_of_a_slab_atom_but_H_ang": 0.71, "bader_charge_e": 0.61, "atoms'_Hirshfeld_moments_muB": [0.0], "moment_of_the_cell_muB": 0.0, "highest_filled_and_lowest_empty_level_on_the_mesh_from_the_vacuum_eV": [-4.03, -2.85]}}, "free_atom's_unpaired_electrons": {"r²SCAN+rVV10": 6.0, "PBEsol": 6.0, "rev-vdW-DF2": 6.0, "HSE06+D3(BJ)": 6.0}, "bulk_metal_cohesive_energy_eV": {"r²SCAN+rVV10": 8.35, "PBEsol": 9.14, "rev-vdW-DF2": 8.73}, "clean_slab_in_r²SCAN+rVV10": {"band_edges_from_the_vacuum_on_a_2x2_mesh_through_Gamma_eV": [-6.85, -2.73]}, "other_runs": "Those of the lone adatom, the clean slab and the other references are in this pair's record of two atoms, and each smaller cluster's in its own.", "notes_on_the_results": {"doubts": ["With 1, 2 and 3 W a reacted structure lies lower in r²SCAN+rVV10, so the intact ones that the energies use are only metastable."]}, "run_times": ["relaxations with a learned potential, and not DFT, 5 runs (112 atoms): 1 to 28 s each on one shared H100.", "search for a cluster's structures on the learned potential PET-MAD-S v1.6.0 (112 atoms): 1,055 s on 8 vCPUs (AMD EPYC).", "search for a cluster's structures on the learned potential PET-OMat-S v1.0.0 (112 atoms): 915 s on 8 vCPUs (AMD EPYC).", "r²SCAN+rVV10 points of a first look at a cluster, in the DFT code, 8 runs (112 atoms): 18 to 30 s each on one H100.", "r²SCAN+rVV10 points of a first look at a cluster (first steps chosen on PET-OMat-S v1.0.0, corrected to them), in the DFT code, 6 runs (112 atoms): 26 to 43 s each on one H100.", "r²SCAN+rVV10 points of a first look at a cluster (first steps chosen on PET-MAD-S v1.6.0, corrected to them), in the DFT code, 7 runs (112 atoms): 31 to 46 s each on one H100.", "r²SCAN+rVV10 points that relax a cluster (first steps chosen on PET-OMat-S v1.0.0, corrected to them), in the DFT code, 3 runs (112 atoms): 37 to 64 s each on one H100.", "r²SCAN+rVV10 points that relax a cluster, in the DFT code, 3 runs (112 atoms): 11 to 32 s each on one H100.", "r²SCAN+rVV10 points that relax a cluster (first steps chosen on PET-MAD-S v1.6.0, corrected to them), in the DFT code, 2 runs (112 atoms): 28 to 35 s each on one H100.", "r²SCAN+rVV10 points that relax a cluster, with the search for lower states (first steps chosen on PET-OMat-S v1.0.0, corrected to them), in the DFT code, 2 runs (112 atoms): 50 to 51 s each on one H100.", "PBEsol points that relax a cluster, with the search for lower states (first steps chosen on PET-OMat-S v1.0.0, corrected to them), in the DFT code, 2 runs (112 atoms): 43 to 49 s each on one H100.", "rev-vdW-DF2 points that relax a cluster, with the search for lower states (first steps chosen on PET-OMat-S v1.0.0, corrected to them), in the DFT code, 2 runs (112 atoms): 51 to 57 s each on one H100.", "HSE06+D3(BJ) single point of a cluster on its slab, with the search for lower states, in the DFT code, 2 runs (112 atoms): 113 to 154 s each on one H100.", "r²SCAN+rVV10 single points of a cluster lifted off its slab, with the search for lower states, in the DFT code, 2 runs (4 atoms): 17 to 20 s each on one H100."]}